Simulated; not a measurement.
{"material": "R3m MoS₂(0001) on P4/nmm BaHI(001)", "family": "junctions of semiconductors and insulators", "design": {"substrate": "BaHI", "film": "MoS2 R3m", "fit": 1}, "method": "One abrupt interface between two stoichiometric slabs in vacuum, at 0 K, with the film strained to the substrate. Indices are on the axes of each space group's standard setting. Each crystal was relaxed beforehand in r²SCAN+rVV10 in VASP. The learned potential PET-MAD ranked its faces and endings, and with D3 chose the arrangement, and but for magnetic metals and some other magnets set the film's thinning and inner displacements and each slab's far face, which DFT holds as they are. r²SCAN+rVV10 in our DFT code (PAW, 480 eV, dipole correction) relaxed up to 6 Å on each side of the interface, and the same atoms of each slab alone, for up to three pairs of endings. The values are those of the pair with the highest work of separation less the cost of its two cuts, which is the potential's less what the bare slabs gain in DFT. Band edges are those of the unstrained bulk crystals in HSE06, plus any spin–orbit shift from r²SCAN in VASP, lined up by the atoms' potentials in each slab's middle, and followed to the interface along any field there.", "check_against_measurements": {"summary": "The valence offsets were compared with published measurements on 103 pairs, whatever face was measured, and the conduction offsets on 40, many of them derived from measured gaps. They were 0.91 and 0.93 eV off (root mean square). Half of the valence offsets were within 0.38 eV, but 19 missed by over 1 eV, and the worst by 3.9 eV. Sorted afterwards, those with a face that is said to be made neutral by a partly filled plane, or with a warning of a field, did no better than predicting no change, and those with a gap of over 6 eV were about 1.2 eV off. The work and the dipole are unchecked. About a fifth of the library was added after this comparison: most of its magnets, ordered alloys and semimetals, every crystal of over 24 atoms, and those with Pr, Nd or a noble gas.", "properties": {"valence offset": {"bar": "missed, with a mean error in a change of 0.92 eV, against a bar of 0.35 and 1.76 for predicting no change", "least_change_taken_as_resolved": "0.95 eV"}, "conduction offset": {"bar": "missed, with a mean error in a change of 0.70 eV, against a bar of 0.35 and 1.42 for predicting no change", "least_change_taken_as_resolved": "0.95 eV"}}}, "known_limit": "Our DFT code often warns that a k-mesh, which is shifted off Γ, lacks the crystal's symmetry. For 107 bulk crystals with that warning, the HSE06 gaps were within 0.1 eV of VASP's. Its effect on the slabs is untested.", "warnings": ["Nothing tests how far the two crystals would react in time, or whether this interface could be grown. Other faces, endings or oxygen contents can give very different values."], "substrate": {"formula": "BaHI", "space_group": "P4/nmm", "lattice_lengths_A": [4.715, 4.715, 7.7], "face": "(001)", "cells_in_the_ending": 1, "outer_planes_before_relaxing": "I, Ba at 1.3 Å, H₂ at 2.6 Å", "on_the_relaxed_bare_face": "each element's outermost atom lies at a depth of 0.0 Å for I, 1.4 Å for Ba and 2.7 Å for H", "hse06_gap_eV": 3.49, "r2scan_rvv10_gap_without_spin_orbit_coupling_eV": 3.06, "spin_orbit_coupling_included": true, "bare_ionisation_energy_eV": 6.23, "bare_electron_affinity_eV": 2.73}, "film": {"formula": "MoS2", "space_group": "R3m", "lattice_lengths_A": [3.178, 3.178, 18.608], "face": "(0001)", "cells_in_the_ending": 1, "outer_planes_before_relaxing": "S, Mo at 1.6 Å", "on_the_relaxed_bare_face": "each element's outermost atom lies at a depth of 0.0 Å for S and 1.5 Å for Mo", "note": "The lattice lengths are the unstrained crystal's, and the bare levels the strained film's.", "hse06_gap_eV": 1.41, "r2scan_rvv10_gap_without_spin_orbit_coupling_eV": 1.02, "spin_orbit_coupling_included": true, "bare_ionisation_energy_eV": 5.87, "bare_electron_affinity_eV": 4.46}, "fit": "12 cells of MoS₂(0001) on 5 of BaHI(001), with [1-210] along [110], in 111.1 Å² and 234 atoms; the film is strained by +4.9% and +1.0% in the plane and −1.1% along its normal", "values": {"valence_offset_eV": 0.24, "conduction_offset_eV": -1.84, "work_of_separation_J_per_m2": 0.21, "shortest_distance_across_A": 3.5, "interface_dipole_eV": -0.12, "alignment": "straddling (type I), with the lower conduction edge in MoS₂ and the higher valence edge in MoS₂"}, "standard_errors": {}, "definitions": {"valence_offset_eV": "The film's valence edge less the substrate's.", "conduction_offset_eV": "The film's conduction edge less the substrate's.", "work_of_separation_J_per_m2": "The energy to part the interface into two relaxed slabs, with the film still strained.", "shortest_distance_across_A": "The shortest distance between an atom of the substrate and one of the film.", "interface_dipole_eV": "How far joining raises the film's levels against the substrate's, from where a common vacuum level puts them."}, "search": ["the learned potential PET-MAD, with D3's dispersion, relaxed 32 placings, and has a work of separation of 0.23 J/m² for this one", "BaHI ends, before relaxing and in one cell of its face, in I, Ba at 1.3 Å, H₂ at 2.6 Å", "MoS₂ ends, before relaxing and in one cell of its face, in S, Mo at 1.6 Å"], "other_endings": [], "bonding": "shortest distance across 3.50 Å (S–I, the film's atom first); contacts within 1.17 times their covalent radii and 0.7 Å of both atoms' shortest: none", "structure": {"cell_A": [[4.715, 4.715, 0.0], [-14.144, 9.429, 0.0], [0.0, 0.0, 60.48]], "symbols": "I Ba H H Ba I I Ba H H Ba I I Ba H H Ba I I Ba H H Ba I I Ba H H Ba I I Ba H H Ba I I Ba H H Ba I I Ba H H Ba I I Ba H H Ba I I Ba H H Ba I I Ba H H Ba I I Ba H H Ba I I Ba H H Ba I I Ba H H Ba I I Ba H H Ba I S Mo S S Mo S S Mo S S Mo S S Mo S S Mo S S Mo S S Mo S S Mo S S Mo S S Mo S S Mo S S Mo S S Mo S S Mo S S Mo S S Mo S S Mo S S Mo S S Mo S S Mo S S Mo S S Mo S S Mo S S Mo S S Mo S S Mo S S Mo S S Mo S S Mo S S Mo S S Mo S S Mo S S Mo S S Mo S S Mo S S Mo S S Mo S S Mo S S Mo S S Mo S S Mo S S Mo S S Mo S S Mo S S Mo S S Mo S S Mo S", "substrate_atoms": 90, "positions_from_the_learned_potential_A": [[-7.07, 9.43, 7.61], [-9.43, 11.79, 9.02], [-9.43, 9.43, 10.32], [-7.08, 11.78, 10.32], [-7.08, 9.43, 11.65], [-9.43, 11.79, 12.92], [-7.07, 9.43, 15.36], [-9.43, 11.79, 16.66], [-9.43, 9.43, 17.99], [-7.07, 11.79, 17.99], [-7.07, 9.43, 19.32], [-9.43, 11.79, 20.62], [-7.07, 9.43, 23.06], [-9.43, 11.79, 24.39], [-9.44, 9.43, 25.65], [-7.08, 11.79, 25.65], [-7.07, 9.42, 26.98], [-9.41, 11.77, 28.19], [-2.36, 4.71, 7.61], [-4.71, 7.07, 9.02], [-4.71, 4.71, 10.32], [-2.36, 7.07, 10.32], [-2.36, 4.72, 11.65], [-4.71, 7.07, 12.92], [-2.36, 4.71, 15.36], [-4.71, 7.07, 16.66], [-4.71, 4.71, 17.99], [-2.36, 7.07, 17.99], [-2.36, 4.71, 19.32], [-4.71, 7.07, 20.62], [-2.36, 4.71, 23.06], [-4.72, 7.07, 24.37], [-4.72, 4.71, 25.64], [-2.36, 7.07, 25.64], [-2.36, 4.72, 26.98], [-4.71, 7.07, 28.18], [-2.36, 9.43, 7.61], [-9.43, 7.07, 9.02], [-4.71, 9.43, 10.32], [-7.08, 7.07, 10.32], [-2.36, 9.43, 11.65], [-9.43, 7.07, 12.92], [-2.36, 9.43, 15.36], [-9.43, 7.07, 16.66], [-4.71, 9.43, 17.99], [-7.07, 7.07, 17.99], [-2.36, 9.43, 19.32], [-9.43, 7.07, 20.62], [-2.36, 9.43, 23.06], [-9.44, 7.08, 24.38], [-4.71, 9.42, 25.65], [-7.07, 7.06, 25.64], [-2.36, 9.43, 26.99], [-9.44, 7.08, 28.13], [-11.79, 9.43, 7.61], [-0.0, 2.36, 9.02], [-9.43, 14.14, 10.32], [2.35, 2.35, 10.32], [-11.79, 9.43, 11.65], [-0.0, 2.36, 12.92], [-11.79, 9.43, 15.36], [-0.0, 2.36, 16.66], [0.0, 0.0, 17.99], [2.36, 2.36, 17.99], [-11.79, 9.43, 19.32], [-0.0, 2.36, 20.62], [-11.79, 9.43, 23.06], [0.0, 2.35, 24.39], [-9.43, 14.14, 25.68], [2.35, 2.35, 25.68], [-11.79, 9.43, 27.03], [-0.02, 2.37, 28.2], [2.36, 4.71, 7.61], [-0.0, 7.07, 9.02], [0.0, 4.71, 10.32], [-2.36, 2.35, 10.32], [2.35, 4.72, 11.65], [-0.0, 7.07, 12.92], [2.36, 4.71, 15.36], [-0.0, 7.07, 16.66], [-0.0, 4.71, 17.99], [-2.36, 2.36, 17.99], [2.36, 4.71, 19.32], [-0.0, 7.07, 20.62], [2.36, 4.71, 23.06], [0.0, 7.07, 24.38], [0.01, 4.7, 25.65], [-2.36, 2.34, 25.65], [2.36, 4.71, 27.03], [0.01, 7.06, 28.13], [-2.02, 1.99, 52.87], [-0.71, 0.67, 51.34], [-2.02, 1.99, 49.81], [0.89, 6.14, 46.78], [2.2, 4.83, 45.25], [0.89, 6.14, 43.72], [2.2, 4.83, 40.65], [-1.99, 1.95, 39.12], [2.2, 4.83, 37.59], [-1.96, 1.93, 34.56], [-0.66, 0.61, 33.02], [-1.98, 1.93, 31.49], [0.34, 4.34, 52.87], [1.65, 3.03, 51.34], [0.34, 4.35, 49.81], [-1.47, 3.79, 46.78], [-0.15, 2.47, 45.25], [-1.47, 3.79, 43.72], [-0.16, 2.48, 40.65], [0.37, 4.3, 39.12], [-0.16, 2.48, 37.59], [0.39, 4.28, 34.56], [1.7, 2.97, 33.02], [0.39, 4.3, 31.49], [1.12, 1.2, 52.87], [-11.71, 9.31, 51.34], [1.12, 1.2, 49.81], [-0.69, 0.64, 46.78], [-8.8, 13.47, 45.25], [-0.69, 0.64, 43.72], [-8.81, 13.48, 40.65], [1.15, 1.16, 39.12], [-8.81, 13.48, 37.59], [-12.97, 10.57, 34.55], [-11.65, 9.25, 33.03], [-12.96, 10.56, 31.49], [-7.52, 12.2, 52.87], [-6.21, 10.88, 51.34], [-7.52, 12.2, 49.81], [-9.33, 11.64, 46.78], [-8.01, 10.33, 45.25], [-9.33, 11.64, 43.72], [-8.02, 10.33, 40.65], [-7.49, 12.16, 39.12], [-8.02, 10.34, 37.59], [-7.48, 12.15, 34.56], [-6.16, 10.83, 33.05], [-7.46, 12.14, 31.5], [3.48, 3.56, 52.87], [-9.35, 11.67, 51.34], [3.48, 3.56, 49.81], [1.67, 3.0, 46.78], [-11.16, 11.11, 45.25], [1.67, 3.0, 43.72], [-11.16, 11.12, 40.65], [3.51, 3.52, 39.12], [-11.16, 11.12, 37.59], [-10.62, 12.93, 34.55], [-9.3, 11.61, 33.02], [-10.62, 12.94, 31.49], [-9.88, 9.84, 52.87], [-8.56, 8.53, 51.34], [-9.88, 9.85, 49.81], [-11.69, 9.29, 46.78], [-10.37, 7.97, 45.25], [-11.69, 9.29, 43.72], [-10.38, 7.98, 40.65], [-9.85, 9.8, 39.12], [-10.38, 7.98, 37.59], [-9.83, 9.79, 34.56], [-8.51, 8.47, 33.04], [-9.83, 9.77, 31.5], [-9.09, 6.7, 52.87], [-7.78, 5.38, 51.34], [-9.09, 6.7, 49.81], [-6.19, 10.86, 46.78], [-4.87, 9.54, 45.25], [-6.19, 10.86, 43.72], [-4.88, 9.55, 40.65], [-9.06, 6.66, 39.12], [-4.88, 9.55, 37.59], [-9.05, 6.65, 34.59], [-7.72, 5.32, 33.07], [-9.03, 6.63, 31.55], [-6.74, 9.06, 52.87], [-5.42, 7.74, 51.34], [-6.74, 9.06, 49.81], [-8.54, 8.5, 46.78], [-7.23, 7.18, 45.25], [-8.54, 8.5, 43.72], [-7.23, 7.19, 40.65], [-6.7, 9.02, 39.12], [-7.23, 7.19, 37.59], [-6.69, 9.0, 34.57], [-5.37, 7.68, 33.04], [-6.68, 9.0, 31.5], [-5.95, 5.92, 52.87], [-4.63, 4.6, 51.34], [-5.95, 5.92, 49.81], [-7.76, 5.36, 46.78], [-1.73, 8.76, 45.25], [-7.76, 5.36, 43.72], [-1.73, 8.76, 40.65], [-5.92, 5.87, 39.12], [-1.73, 8.76, 37.59], [-5.89, 5.86, 34.59], [-4.58, 4.54, 33.05], [-5.91, 5.85, 31.52], [-0.45, 7.49, 52.87], [0.87, 6.17, 51.34], [-0.45, 7.49, 49.81], [-2.26, 6.93, 46.78], [-0.94, 5.61, 45.25], [-2.26, 6.93, 43.72], [-0.95, 5.62, 40.65], [-0.42, 7.45, 39.12], [-0.95, 5.62, 37.59], [-0.4, 7.42, 34.59], [0.92, 6.11, 33.04], [-0.41, 7.44, 31.55], [-3.59, 8.27, 52.87], [-2.28, 6.96, 51.34], [-3.59, 8.27, 49.81], [-5.4, 7.71, 46.78], [-4.08, 6.4, 45.25], [-5.4, 7.72, 43.72], [-4.09, 6.4, 40.65], [-3.56, 8.23, 39.12], [-4.09, 6.41, 37.59], [-3.55, 8.21, 34.59], [-2.23, 6.9, 33.06], [-3.53, 8.23, 31.53], [-2.81, 5.13, 52.87], [-1.49, 3.81, 51.34], [-2.81, 5.13, 49.81], [-4.61, 4.57, 46.78], [-3.3, 3.25, 45.25], [-4.61, 4.57, 43.72], [-3.3, 3.26, 40.65], [-2.77, 5.09, 39.12], [-3.3, 3.26, 37.59], [-2.75, 5.06, 34.57], [-1.44, 3.75, 33.03], [-2.76, 5.08, 31.5]], "relaxed_positions_A": [[-7.07, 9.43, 7.61], [-9.43, 11.79, 9.02], [-9.43, 9.43, 10.32], [-7.08, 11.78, 10.32], [-7.08, 9.43, 11.65], [-9.43, 11.79, 12.92], [-7.07, 9.43, 15.36], [-9.43, 11.79, 16.66], [-9.43, 9.43, 17.99], [-7.07, 11.79, 17.99], [-7.07, 9.43, 19.32], [-9.43, 11.79, 20.62], [-7.07, 9.43, 23.06], [-9.43, 11.79, 24.33], [-9.43, 9.44, 25.62], [-7.08, 11.79, 25.62], [-7.07, 9.43, 26.92], [-9.42, 11.78, 28.24], [-2.36, 4.71, 7.61], [-4.71, 7.07, 9.02], [-4.71, 4.71, 10.32], [-2.36, 7.07, 10.32], [-2.36, 4.72, 11.65], [-4.71, 7.07, 12.92], [-2.36, 4.71, 15.36], [-4.71, 7.07, 16.66], [-4.71, 4.71, 17.99], [-2.36, 7.07, 17.99], [-2.36, 4.71, 19.32], [-4.71, 7.07, 20.62], [-2.36, 4.71, 23.06], [-4.72, 7.07, 24.33], [-4.72, 4.72, 25.63], [-2.36, 7.07, 25.63], [-2.35, 4.71, 26.92], [-4.72, 7.07, 28.25], [-2.36, 9.43, 7.61], [-9.43, 7.07, 9.02], [-4.71, 9.43, 10.32], [-7.08, 7.07, 10.32], [-2.36, 9.43, 11.65], [-9.43, 7.07, 12.92], [-2.36, 9.43, 15.36], [-9.43, 7.07, 16.66], [-4.71, 9.43, 17.99], [-7.07, 7.07, 17.99], [-2.36, 9.43, 19.32], [-9.43, 7.07, 20.62], [-2.36, 9.43, 23.06], [-9.43, 7.07, 24.34], [-4.71, 9.43, 25.63], [-7.07, 7.07, 25.63], [-2.36, 9.43, 26.93], [-9.45, 7.1, 28.18], [-11.79, 9.43, 7.61], [-0.0, 2.36, 9.02], [-9.43, 14.14, 10.32], [2.35, 2.35, 10.32], [-11.79, 9.43, 11.65], [0.0, 2.36, 12.92], [-11.79, 9.43, 15.36], [0.0, 2.36, 16.66], [0.0, 0.0, 17.99], [2.36, 2.36, 17.99], [-11.79, 9.43, 19.32], [0.0, 2.36, 20.62], [-11.79, 9.43, 23.06], [0.0, 2.36, 24.33], [-9.43, 14.15, 25.63], [2.35, 2.36, 25.63], [-11.8, 9.44, 26.92], [-0.01, 2.37, 28.26], [2.36, 4.71, 7.61], [-0.0, 7.07, 9.02], [0.0, 4.71, 10.32], [-2.36, 2.35, 10.32], [2.35, 4.72, 11.65], [0.0, 7.07, 12.92], [2.36, 4.71, 15.36], [0.0, 7.07, 16.66], [0.0, 4.71, 17.99], [-2.36, 2.36, 17.99], [2.36, 4.71, 19.32], [0.0, 7.07, 20.62], [2.36, 4.71, 23.06], [0.0, 7.07, 24.34], [0.0, 4.7, 25.62], [-2.34, 2.35, 25.62], [2.37, 4.71, 26.92], [0.02, 7.05, 28.18], [-2.04, 2.01, 52.95], [-0.73, 0.69, 51.42], [-2.04, 2.01, 49.9], [0.87, 6.16, 46.87], [2.18, 4.84, 45.34], [0.87, 6.16, 43.81], [2.18, 4.85, 40.73], [-2.01, 1.96, 39.2], [2.18, 4.85, 37.67], [-1.96, 1.92, 34.62], [-0.65, 0.61, 33.09], [-1.99, 1.93, 31.57], [0.32, 4.36, 52.95], [1.63, 3.04, 51.42], [0.32, 4.36, 49.9], [-1.49, 3.8, 46.87], [-0.18, 2.49, 45.34], [-1.49, 3.81, 43.81], [-0.18, 2.49, 40.73], [0.35, 4.32, 39.2], [-0.18, 2.5, 37.67], [0.39, 4.27, 34.62], [1.7, 2.97, 33.09], [0.38, 4.3, 31.57], [1.1, 1.22, 52.95], [-11.73, 9.33, 51.42], [1.1, 1.22, 49.9], [-0.71, 0.66, 46.87], [-8.82, 13.49, 45.34], [-0.71, 0.66, 43.81], [-8.83, 13.5, 40.73], [1.13, 1.18, 39.2], [-8.83, 13.5, 37.67], [-12.97, 10.57, 34.61], [-11.65, 9.25, 33.1], [-12.96, 10.56, 31.56], [-7.54, 12.22, 52.95], [-6.23, 10.9, 51.42], [-7.54, 12.22, 49.9], [-9.35, 11.66, 46.87], [-8.03, 10.35, 45.34], [-9.35, 11.66, 43.81], [-8.04, 10.35, 40.73], [-7.51, 12.18, 39.2], [-8.04, 10.35, 37.67], [-7.48, 12.15, 34.62], [-6.15, 10.82, 33.11], [-7.46, 12.14, 31.57], [3.46, 3.58, 52.95], [-9.37, 11.69, 51.42], [3.46, 3.58, 49.9], [1.65, 3.02, 46.87], [-11.18, 11.13, 45.34], [1.65, 3.02, 43.81], [-11.18, 11.14, 40.73], [3.49, 3.54, 39.2], [-11.18, 11.14, 37.67], [-10.61, 12.93, 34.61], [-9.3, 11.61, 33.08], [-10.62, 12.94, 31.56], [-9.9, 9.86, 52.95], [-8.58, 8.54, 51.42], [-9.9, 9.86, 49.9], [-11.71, 9.3, 46.87], [-10.39, 7.99, 45.34], [-11.71, 9.31, 43.81], [-10.4, 7.99, 40.73], [-9.87, 9.82, 39.2], [-10.4, 8.0, 37.67], [-9.83, 9.8, 34.62], [-8.51, 8.47, 33.11], [-9.82, 9.77, 31.57], [-9.11, 6.72, 52.95], [-7.8, 5.4, 51.42], [-9.11, 6.72, 49.9], [-6.21, 10.88, 46.87], [-4.89, 9.56, 45.34], [-6.21, 10.88, 43.81], [-4.9, 9.57, 40.73], [-9.08, 6.68, 39.2], [-4.9, 9.57, 37.67], [-9.05, 6.65, 34.66], [-7.72, 5.32, 33.15], [-9.03, 6.63, 31.62], [-6.76, 9.08, 52.95], [-5.44, 7.76, 51.42], [-6.76, 9.08, 49.9], [-8.56, 8.52, 46.87], [-7.25, 7.2, 45.34], [-8.56, 8.52, 43.81], [-7.25, 7.21, 40.73], [-6.72, 9.04, 39.2], [-7.25, 7.21, 37.67], [-6.69, 9.0, 34.64], [-5.37, 7.68, 33.12], [-6.68, 9.0, 31.58], [-5.97, 5.93, 52.95], [-4.65, 4.62, 51.42], [-5.97, 5.94, 49.9], [-7.78, 5.38, 46.87], [-1.75, 8.77, 45.34], [-7.78, 5.38, 43.81], [-1.75, 8.78, 40.73], [-5.94, 5.89, 39.2], [-1.75, 8.78, 37.67], [-5.89, 5.86, 34.66], [-4.58, 4.54, 33.13], [-5.91, 5.85, 31.61], [-0.47, 7.51, 52.95], [0.85, 6.19, 51.42], [-0.47, 7.51, 49.9], [-2.28, 6.95, 46.87], [-0.96, 5.63, 45.34], [-2.28, 6.95, 43.81], [-0.97, 5.64, 40.73], [-0.44, 7.46, 39.2], [-0.97, 5.64, 37.67], [-0.39, 7.42, 34.66], [0.92, 6.11, 33.12], [-0.41, 7.44, 31.62], [-3.61, 8.29, 52.95], [-2.3, 6.97, 51.42], [-3.61, 8.29, 49.9], [-5.42, 7.73, 46.87], [-4.1, 6.42, 45.34], [-5.42, 7.73, 43.81], [-4.11, 6.42, 40.73], [-3.58, 8.25, 39.2], [-4.11, 6.42, 37.67], [-3.55, 8.21, 34.66], [-2.23, 6.9, 33.13], [-3.53, 8.23, 31.61], [-2.83, 5.15, 52.95], [-1.51, 3.83, 51.42], [-2.83, 5.15, 49.9], [-4.63, 4.59, 46.87], [-3.32, 3.27, 45.34], [-4.63, 4.59, 43.81], [-3.32, 3.28, 40.73], [-2.79, 5.11, 39.2], [-3.33, 3.28, 37.67], [-2.75, 5.06, 34.64], [-1.44, 3.75, 33.1], [-2.76, 5.08, 31.58]], "largest_force_eV_per_A": 0.034}, "run_times": ["structure search with the learned potential PET-MAD and D3 (234 atoms): 328 s on 16 vCPUs (AMD EPYC).", "r²SCAN+rVV10 potentials and edges of a bulk crystal in our DFT code, 2 runs (3 to 6 atoms): 5 to 9 s each on 16 vCPUs (AMD EPYC, Intel Xeon).", "HSE06 band edges of a bulk crystal in our DFT code, 2 runs (3 to 6 atoms): 8 to 17 s each on 16 vCPUs (AMD EPYC).", "r²SCAN+rVV10 relaxation of a slab in our DFT code (234 atoms): 813 s on 60 vCPUs (Intel Xeon).", "r²SCAN+rVV10 single point of a slab in our DFT code (234 atoms): 316 s on 60 vCPUs (Intel Xeon).", "r²SCAN+rVV10 relaxation of a slab in our DFT code, 2 runs (90 to 144 atoms): 131 to 241 s each on 16 vCPUs (Intel Xeon).", "r²SCAN+rVV10 single point of a slab in our DFT code, 2 runs (90 to 144 atoms): 93 to 130 s each on 16 vCPUs (Intel Xeon)."]}